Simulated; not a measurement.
{"reaction": "RhCl(CO)2 + SiH2Cl2 → Rh(SiH2Cl)Cl2(CO)2", "what": "Oxidative addition in the gas: the metal inserts into the Si–Cl bond of SiH2Cl2.", "about": "One reaction of two uncharged molecules in the gas. The first is a precursor for atomic layer or chemical vapour deposition, a fragment of one or the product of its earlier exchanges, and the other a co-reactant, etchant, by-product or radical that it may meet. Such reactions run where doses overlap, and are only analogues of those on a surface. The reaction was listed by rule, so the same pair may react faster in another way, and its molecules may never have been made. Each is taken as a monomer, though some, such as BH3 and many of Al's, dimerise. Formulas show which atoms are joined, and no multiple bonds.", "method": {"program": "PySCF 2.15.1, in Gaussian basis sets with density fitting. Elements beyond Kr have scalar-relativistic core potentials, and lighter ones no relativity.", "search": "The learned potential OrbMol-v2 searched each molecule's shapes, conformers and spins. It sought the path from random guesses with the bonds half made, and by drawing the free molecules together, and followed each saddle down on both sides. Isomers of one complex are taken to interconvert freely.", "structures": "The lowest few forms of each molecule and the lowest path's saddles were relaxed in ωB97X-D3(BJ), in def2-TZVP with def2-SVP on C and H. So were that path's intermediates, and the reactants' complex and the deepest one where the potential binds them by over 34 kJ/mol, in one whole spin. That functional also gave the harmonic vibrations (by finite differences), the dipoles, the Mayer bond orders and the Hirshfeld charges, whose free atoms are spherical, spin-restricted Hartree–Fock ones.", "energies": "Single points on those structures in def2-TZVPD, with no counterpoise correction. ωB97M-V is the main method, and each molecule has the spin that is lowest in it. Open shells are unrestricted, and so is a singlet saddle, pair's complex or molecule with a partly filled d shell, where ωB97X-D3(BJ) finds that lower. Those states were tested for stability only in that functional, from which the others start. The d⁰ molecules of Cr, Ru and Os were tested too, unless a doubt says otherwise, but are taken as open shells only where all four functionals prefer that by 8 kJ/mol or more, since exact exchange favours it. Other singlet molecules are restricted and untested. r²SCAN has no exact exchange, and usually puts barriers too low. Spin–orbit coupling is left out, but for the levels of free O, OH and halogen atoms, which are from separate first-order PBE0 runs in our DFT code.", "CCSD(T)": "On restricted Hartree–Fock orbitals with a frozen core, in def2-TZVPP, plus MP2's change on going to def2-QZVPP. It isn't extrapolated to a complete basis. Transition metals' outer s and p shells, and the d shells of Ga to Br and In to I, are correlated in these valence bases with no counterpoise correction, which overbinds their saddles and complexes (by up to 26 kJ/mol, or 39%, in a few tests in MP2).", "thermal_terms": "Ideal gases at 1 bar, of rigid rotors with unscaled harmonic vibrations, each in one conformer. The entropy of modes under about 100 cm⁻¹ is damped by Grimme's formula. All the methods share these terms.", "rates": "Transition-state theory from the free reactants over each saddle, with Eckart's tunnelling. That is in series with their meeting, as hard spheres 5 Å across, and with the products' parting, by detailed balance with such a meeting (or for a single product, with its falling apart at kT/h). They're forward rates, in the limit of high pressure, with any complex in a steady state. An error of 10 kJ/mol changes one eightfold at 300 °C. The shared entropies' error can be tenfold too, and isn't in the spread."}, "known_errors": ["Against measurements on small molecules, ωB97M-V missed three of our five marks. Its reaction enthalpies are off by 7 kJ/mol on average (8%) in 27 cases with no transition metal, which passed, and by 20 (24%) in 14 with one, which missed. Its 16 rates of abstraction are off threefold on average, which passed. Its 12 other rates are off twentyfold, and their changes between like cases by 106%, which missed. The worst are its only two of transition metals: Ti(NMe2)4 with NH3 is ten million times too slow, for no known reason, and Fe(CO)4 with H2, which changes spin, 20,000 times too fast. Its 20 activation energies are off by 7 kJ/mol (42%), which missed. In that order CCSD(T), which lacks that Ti case, is off by 6%, 16%, elevenfold, eightfold and 21%. Four more cases have no calculated rate. Nearly all the rates are of silanes and germanes, and none is of Mo, W, Ru, Rh or Ir, nor of an exchange between centres, a silylation, an addition to an oxo or a transfer of O.", "In 47 random cases with a rate, most of them small, a separate search from other random starts gave one over ten times higher in 1 (2%), by 300,000 times, and over ten times lower in 2.", "DFT refines only the potential's lowest saddle for a stage, unless that fails. "], "molecules": {"RhCl(CO)2": {"spin": "singlet", "charges_e": ["Rh +0.27"], "dipole_D": 3.4, "symmetry_number": 1}, "SiH2Cl2": {"spin": "singlet", "reacting_bonds": ["Si–Cl 2.04 Å, order 1.18"], "charges_e": ["Si +0.35"], "dipole_D": 1.23, "symmetry_number": 2}, "Rh(SiH2Cl)Cl2(CO)2": {"spin": "singlet", "reacting_bonds": ["Rh–Si 2.34 Å, order 0.75", "Rh–Cl 2.31 Å, order 0.78"], "charges_e": ["Rh +0.27"], "dipole_D": 4.09, "symmetry_number": 1}}, "the_parted_bond_in_the_product": "Si–Cl 2.60 Å, order 0.32", "reaction_enthalpy_at_298_K_kJ_mol": {"ωB97M-V": -39.2, "PW6B95-D3(BJ)": -39.0, "PBE0-D3(BJ)": -39.2, "r²SCAN-D4": -44.9, "CCSD(T)": -37.6, "range": "7.3 kJ/mol, 18% of their mean size", "signs": "agree"}, "of_which_zero_point_kJ_mol": 4.4, "reaction_entropy_at_298_K_J_mol_K": -172.6, "ωB97M-V_reaction_free_energy_at_1_bar_kJ_mol": {"100 °C": 25.9, "200 °C": 43.9, "300 °C": 61.8, "400 °C": 79.5}, "paths": [{"whole_spin": "singlet", "tries": 192, "path": "The lowest found. A lower one may exist.", "stages": [{"saddle_between": "the reactants' complex and the product, by descents in DFT", "imaginary_mode_cm-1": "69i", "enthalpy_over_the_free_reactants_at_298_K_kJ_mol": {"ωB97M-V": -32.2, "PW6B95-D3(BJ)": -35.4, "PBE0-D3(BJ)": -33.2, "r²SCAN-D4": -33.7, "CCSD(T)": -27.8, "range": "7.6 kJ/mol, 23% of their mean size", "signs": "agree"}, "of_which_zero_point_kJ_mol": 3.3, "entropy_at_298_K_J_mol_K": -185.0, "parting": ["Si–Cl 2.26 Å, order 0.73"], "forming": ["Rh–Si 2.57 Å, order 0.41", "Rh–Cl 2.35 Å, order 0.55"], "other_bonds_between_the_two": ["Cl–Si 2.87 Å, order 0.18"], "charge_on_the_first_reactants_atoms_e": 0.07, "structure_Å": "Rh 0.00 0.00 0.00; C -1.00 1.56 -0.39; O -1.57 2.52 -0.61; C 0.19 -0.49 -1.81; O 0.35 -0.80 -2.89; Cl 1.38 -1.78 0.56; Cl 2.10 3.00 1.16; Si 2.13 0.94 1.08; H 3.02 0.40 2.11; H 2.69 0.71 -0.27; Cl 0.22 0.65 2.25"}], "lowest_complexes_found": [{"what": "the reactants' complex", "enthalpy_over_the_free_reactants_at_298_K_kJ_mol": {"ωB97M-V": -81.4, "PW6B95-D3(BJ)": -74.4, "PBE0-D3(BJ)": -78.0, "r²SCAN-D4": -77.6, "range": "7.0 kJ/mol, 9% of their mean size", "signs": "agree"}, "entropy_at_298_K_J_mol_K": -168.3, "parting": ["Si–Cl 2.06 Å, order 1.14"], "forming": ["Rh–Si 2.31 Å, order 0.81", "Rh–Cl 3.55 Å, order 0.03"], "other_bonds_between_the_two": ["Rh–H 1.60 Å, order 0.62", "Cl–Si 2.92 Å, order 0.13"], "charge_on_the_first_reactants_atoms_e": 0.09}]}], "rates": {"°C": [100, 200, 300, 400], "log10_rate_constant_cm3_per_molecule_and_s": {"ωB97M-V": [-11.7, -12.5, -13.0, -13.3], "PW6B95-D3(BJ)": [-11.2, -12.1, -12.7, -13.1], "PBE0-D3(BJ)": [-11.5, -12.4, -12.9, -13.2], "r²SCAN-D4": [-11.4, -12.3, -12.8, -13.2], "CCSD(T)": [-12.3, -13.0, -13.4, -13.7], "range": [1.1, 0.9, 0.7, 0.6]}, "ωB97M-V_log10_chance_per_collision": [-2.1, -3.0, -3.5, -3.9], "ωB97M-V_limited_at_300_°C_by": "a saddle", "ωB97M-V_tunnelling_factor_at_the_highest_saddle": [1.0, 1.0, 1.0, 1.0]}, "doubts": ["A single product has to lose its energy in collisions, so at a reactor's low pressure the rate can be far lower, or the product may fall apart in another way.", "Some of these results are doubtful; see the notes after them."], "notes_on_the_results": {"doubts": ["Its highest saddle lies below the free reactants in electronic energy, where transition-state theory overstates the rate. No barrier was sought on the way into the complex before it.", "In the product an atom bridges the metal and a Si (Si–Cl 2.60 Å, order 0.32), which its formula doesn't show."]}, "run_times": ["search over shapes, conformers and spins, with the learned potential OrbMol-v2, 3 runs (5 to 11 atoms): 13 to 50 s each on 4 vCPUs (AMD EPYC, Intel Xeon).", "ωB97X-D3(BJ) relaxations and vibrations, and single points in four functionals, in PySCF (6 atoms): 1,873 s on 16 vCPUs (AMD EPYC).", "ωB97X-D3(BJ) relaxations and vibrations, and single points in four functionals, in PySCF (5 atoms): 66 s on 4 vCPUs (AMD EPYC).", "ωB97X-D3(BJ) relaxations and vibrations, and single points in four functionals, in PySCF (11 atoms): 2,664 s on 8 vCPUs (AMD EPYC).", "search for a reaction's path, with the learned potential OrbMol-v2, 2 runs (11 atoms): 262 to 314 s each on 16 vCPUs (AMD EPYC, Intel Xeon).", "ωB97X-D3(BJ) saddle search and vibrations, and single points in four functionals, in PySCF (11 atoms): 4,593 s on 8 vCPUs (AMD EPYC).", "ωB97X-D3(BJ) relaxation of a complex, its vibrations, and single points in four functionals, in PySCF (11 atoms): 1,438 s on 8 vCPUs (AMD EPYC).", "CCSD(T) in a triple-zeta basis, and MP2 in that and a quadruple-zeta one, in PySCF, 2 runs (11 atoms): 2,804 to 2,985 s each on 32 vCPUs (AMD EPYC, Intel Xeon).", "CCSD(T) in a triple-zeta basis, and MP2 in that and a quadruple-zeta one, in PySCF (6 atoms): 564 s on 8 vCPUs (AMD EPYC).", "CCSD(T) in a triple-zeta basis, and MP2 in that and a quadruple-zeta one, in PySCF (5 atoms): 63 s on 4 vCPUs (AMD EPYC)."]}